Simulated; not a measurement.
{"series": "Ordered monolayers: R = octyl; bare monoclinic HfO₂(001); 3.79 molecules per nm²", "what_changes": "the head", "about": "These values are gathered from the members' own records, and the series may have further members that aren't given here. A pair of members is compared in the methods that have both. The methods disagree on it if two put it in opposite orders, each by more than any stated margin, and it's otherwise too close to tell if one is within that margin. Signs are counted likewise. A percentage is null where the mean size is within the margin. Agreement between methods doesn't show that they're right.", "quantities": [{"quantity": "the energy of the equation, per molecule, in eV", "methods_and_checks": ["Plane-wave PAW DFT in VASP 6.6.1, at 0 K with no vibrations. rev-vdW-DF2 relaxed the structures, and r²SCAN+rVV10, optB88-vdW and BEEF-vdW are single points on those. These calculations missed our marks against measured monolayers, as their changes of work function are off by 69 to 87%, mostly too negative, and their energies are unchecked. A second, harder search of 55 random layers found a packing over 0.1 eV lower for 3 of them, by up to 0.3 eV (16%). It moved their changes of work function, which depend strongly on the packing, by about 0.14 eV (12%) on average, and by up to 1.6 eV."], "members": [{"member": "R–COOH → RCOO* + H*", "note": "One of the face's O has moved by 0.8 Å under the layer, and the values include that change of the face.", "rev-vdW-DF2": -2.89, "r²SCAN+rVV10": -3.18, "optB88-vdW": -3.3, "BEEF-vdW": -2.21}, {"member": "R–NH₂ → RNH₂*", "rev-vdW-DF2": -2.08, "r²SCAN+rVV10": -2.22, "optB88-vdW": -2.45, "BEEF-vdW": -1.63}, {"member": "R–OH → RO* + H*", "rev-vdW-DF2": -2.62, "r²SCAN+rVV10": -2.86, "optB88-vdW": -2.96, "BEEF-vdW": -1.97}, {"member": "R–PO(OH)₂ → RPO₃H* + H*", "rev-vdW-DF2": -3.91, "r²SCAN+rVV10": -4.3, "optB88-vdW": -4.34, "BEEF-vdW": -3.01}, {"member": "R–SH → RS* + H*", "rev-vdW-DF2": -2.05, "r²SCAN+rVV10": -2.31, "optB88-vdW": -2.37, "BEEF-vdW": -1.38}, {"member": "R–SO₃H → RSO₃* + H*", "rev-vdW-DF2": -3.37, "r²SCAN+rVV10": -3.7, "optB88-vdW": -3.82, "BEEF-vdW": -2.64}], "agreement": {"margin": 0.1, "all methods": {"on_each_member's_sign": {"agree": 6, "disagree": 0}, "on_each_pair's_order": {"agree": 14, "disagree": 0, "too_close_to_tell": 1}}, "r²SCAN+rVV10 against rev-vdW-DF2": {"on_each_member's_sign": {"agree": 6, "disagree": 0}, "on_each_pair's_order": {"agree": 14, "disagree": 0, "too_close_to_tell": 1}, "mean_difference": -0.275, "mean_absolute_difference_as_percent_of_the_mean_size": 9.8, "mean_absolute_difference_in_changes_between_members_as_percent_of_their_mean_size": 11.5}, "optB88-vdW against rev-vdW-DF2": {"on_each_member's_sign": {"agree": 6, "disagree": 0}, "on_each_pair's_order": {"agree": 14, "disagree": 0, "too_close_to_tell": 1}, "mean_difference": -0.387, "mean_absolute_difference_as_percent_of_the_mean_size": 13.7, "mean_absolute_difference_in_changes_between_members_as_percent_of_their_mean_size": 7.1}, "BEEF-vdW against rev-vdW-DF2": {"on_each_member's_sign": {"agree": 6, "disagree": 0}, "on_each_pair's_order": {"agree": 14, "disagree": 0, "too_close_to_tell": 1}, "mean_difference": 0.68, "mean_absolute_difference_as_percent_of_the_mean_size": 24.1, "mean_absolute_difference_in_changes_between_members_as_percent_of_their_mean_size": 18.6}}}, {"quantity": "the change of work function, in eV", "methods_and_checks": ["Plane-wave PAW DFT in VASP 6.6.1, at 0 K with no vibrations. rev-vdW-DF2 relaxed the structures, and r²SCAN+rVV10, optB88-vdW and BEEF-vdW are single points on those. These calculations missed our marks against measured monolayers, as their changes of work function are off by 69 to 87%, mostly too negative, and their energies are unchecked. A second, harder search of 55 random layers found a packing over 0.1 eV lower for 3 of them, by up to 0.3 eV (16%). It moved their changes of work function, which depend strongly on the packing, by about 0.14 eV (12%) on average, and by up to 1.6 eV."], "members": [{"member": "R–COOH → RCOO* + H*", "note": "One of the face's O has moved by 0.8 Å under the layer, and the values include that change of the face.", "rev-vdW-DF2": -2.25, "r²SCAN+rVV10": -2.31, "optB88-vdW": -2.26, "BEEF-vdW": -2.21}, {"member": "R–NH₂ → RNH₂*", "rev-vdW-DF2": -2.82, "r²SCAN+rVV10": -2.87, "optB88-vdW": -2.83, "BEEF-vdW": -2.83}, {"member": "R–OH → RO* + H*", "rev-vdW-DF2": -1.73, "r²SCAN+rVV10": -1.73, "optB88-vdW": -1.73, "BEEF-vdW": -1.68}, {"member": "R–PO(OH)₂ → RPO₃H* + H*", "rev-vdW-DF2": -1.84, "r²SCAN+rVV10": -1.85, "optB88-vdW": -1.84, "BEEF-vdW": -1.8}, {"member": "R–SH → RS* + H*", "rev-vdW-DF2": -1.55, "r²SCAN+rVV10": -1.53, "optB88-vdW": -1.54, "BEEF-vdW": -1.48}, {"member": "R–SO₃H → RSO₃* + H*", "rev-vdW-DF2": -1.6, "r²SCAN+rVV10": -1.61, "optB88-vdW": -1.6, "BEEF-vdW": -1.54}], "agreement": {"margin": 0.3, "all methods": {"on_each_member's_sign": {"agree": 6, "disagree": 0}, "on_each_pair's_order": {"agree": 9, "disagree": 0, "too_close_to_tell": 6}}, "r²SCAN+rVV10 against rev-vdW-DF2": {"on_each_member's_sign": {"agree": 6, "disagree": 0}, "on_each_pair's_order": {"agree": 9, "disagree": 0, "too_close_to_tell": 6}, "mean_difference": -0.0183, "mean_absolute_difference_as_percent_of_the_mean_size": 1.3, "mean_absolute_difference_in_changes_between_members_as_percent_of_their_mean_size": 6.5}, "optB88-vdW against rev-vdW-DF2": {"on_each_member's_sign": {"agree": 6, "disagree": 0}, "on_each_pair's_order": {"agree": 9, "disagree": 0, "too_close_to_tell": 6}, "mean_difference": -0.00167, "mean_absolute_difference_as_percent_of_the_mean_size": 0.3, "mean_absolute_difference_in_changes_between_members_as_percent_of_their_mean_size": 1.5}, "BEEF-vdW against rev-vdW-DF2": {"on_each_member's_sign": {"agree": 6, "disagree": 0}, "on_each_pair's_order": {"agree": 9, "disagree": 0, "too_close_to_tell": 6}, "mean_difference": 0.0417, "mean_absolute_difference_as_percent_of_the_mean_size": 2.3, "mean_absolute_difference_in_changes_between_members_as_percent_of_their_mean_size": 5.6}}}]}